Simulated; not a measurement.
{"title": "I dissolved in Ta, between its sites and at its vacancies", "series": ["I in elemental metals, at vacancies", "I in elemental metals, between the sites", "Light impurities in Ta, at vacancies", "Light impurities in Ta, between the sites"], "method": "Plane-wave PAW DFT in VASP 6.6.1, in a neutral periodic cell of the ideal crystal, of fixed size, with no spin–orbit coupling. The supercells have no spin, though PBEsol tested the guest's main structures for a moment. The learned potentials PET-OMat-S 1.0 and PET-MAD-S 1.6 proposed structures and shaped the optimiser's steps, and give none of the values. r²SCAN relaxed them with quicker settings: a coarse 2×2×2 k-mesh, a smearing of 0.2 eV, a cutoff of 400 eV, and softer PAW datasets, some with fewer semicore shells. Those also gave the guest's force constants, by central differences with the host held still. Its final energies are single points at 500 eV, with the recommended or harder datasets, on a 4×4×4 mesh in the coarse mesh's density (Harris's energy), extrapolated from a smearing of 0.1 eV to none. For those each structure was given any symmetry that it had within 0.1 Å, and stretched to those datasets' lattice, which was relaxed at 800 eV. r²SCAN+rVV10, PBEsol and RPBE gave single points at those structures on the coarse mesh, stretched to each one's own lattice (for r²SCAN+rVV10 only to first order, by the pressure), and take r²SCAN's correction for the mesh and its force constants. Each relaxed its own gases and elements.", "search": "Each potential relaxed the guest from starts all over the crystal and within 2.8 Å of each vacancy, and shook the lowest forms. r²SCAN screened the unlike low ones by single points, and relaxed the likeliest. A lower form can be missed, and the guest meets no other defect or guest. Twenty random cases were searched again, harder and from another seed but with the same potentials. They gave no lower interstitial, and one trap that was 0.04 eV lower. ", "definitions": "A solution energy is that of putting one guest atom in the crystal, in the lowest form found, and is positive where that costs energy. It's static unless it has the zero-point energies, of the guest and the gas alone. At a vacancy the guest may take the empty site or lie beside it, and the removed atom joins the host. A binding energy is that gained when an interstitial guest meets a vacancy that is already there. A solubility is the guests per host atom in equilibrium with 1 bar of each named gas, for an ideal gas and guests that don't meet. Above about −2 it only says how far the guest's activity must fall for the solution to be dilute, and any compound that the guest forms with the host would cap it. Values at a temperature count the guest's own harmonic vibrations and its equivalent places, but not the host's vibrations, expansion, melting or changes of phase, which can be worth a decade or two. A relaxation volume is the defect's swelling of the crystal at a fixed shape: the rise in the cell's pressure times its volume, over the bulk modulus for an even scaling of the perfect crystal. A free crystal's can differ much where the crystal is anisotropic or its atoms shift under pressure, and a small one even in sign. The strain energy is roughly what the even swelling would release, and hasn't been taken off.", "known_errors": "We found no sound measurement for this sort of guest and host, so these values are unchecked. In tests, a still finer mesh moved solution and binding energies by up to 0.07 eV (6%) in eight cases, harder datasets at 600 eV by up to 0.04 eV (1%) in six, and a self-consistent density moved five solution energies by up to 0.03 eV (1%). Seventeen metals' vacancies were within 3% of a second program's. The fine mesh's own correction can be 0.6 eV (20 to 60%), so the other methods, which borrow it, aren't wholly independent. The cell's size wasn't tested. Relaxation volumes come from the coarse mesh, and were up to 12% off for five interstitials, and probably about 20% for copper's vacancy, though one doubtful test gave 50%.", "doubts": ["Some of these results are doubtful; see the notes after them."], "host": {"name": "Ta", "structure": "body-centred cubic", "space_group": "Im-3m (229)", "r²SCAN lattice constants, Å": [3.308, 3.308, 3.308], "r²SCAN bulk modulus, under a uniform stretch with no relaxation, GPa": 202, "supercell": "108 sites, about 14 Å or more from their images"}, "forms": {"as an interstitial": {"solution energy, eV": {"from I₂ gas": {"static": {"r²SCAN": 6.31, "r²SCAN+rVV10": 6.1, "PBEsol": 6.3, "RPBE": 6.64}, "with zero-point energies": {"r²SCAN": 6.33, "r²SCAN+rVV10": 6.13, "PBEsol": 6.32, "RPBE": 6.66}}, "from HI, leaving H₂": {"static": {"r²SCAN": 6.39, "r²SCAN+rVV10": 6.17, "PBEsol": 6.38, "RPBE": 6.68}, "with zero-point energies": {"r²SCAN": 6.41, "r²SCAN+rVV10": 6.19, "PBEsol": 6.41, "RPBE": 6.7}}}, "agreement": "r²SCAN, r²SCAN+rVV10, PBEsol and RPBE put the static solution energy from I₂ gas from 6.10 to 6.64 eV, a spread of 9% of r²SCAN's value.", "log₁₀ of the solubility in this form": {"under I₂": {"100 °C": {"r²SCAN": -89.7, "r²SCAN+rVV10": -86.9, "PBEsol": -89.6, "RPBE": -94.2}, "400 °C": {"r²SCAN": -51.5, "r²SCAN+rVV10": -50.0, "PBEsol": -51.4, "RPBE": -54.0}, "800 °C": {"r²SCAN": -33.8, "r²SCAN+rVV10": -32.8, "PBEsol": -33.7, "RPBE": -35.3}}, "under HI and H₂": {"100 °C": {"r²SCAN": -91.4, "r²SCAN+rVV10": -88.5, "PBEsol": -91.4, "RPBE": -95.4}, "400 °C": {"r²SCAN": -52.7, "r²SCAN+rVV10": -51.1, "PBEsol": -52.7, "RPBE": -54.9}, "800 °C": {"r²SCAN": -34.6, "r²SCAN+rVV10": -33.6, "PBEsol": -34.6, "RPBE": -36.0}}}, "r²SCAN's lowest form": {"form": "The guest lies 0.96 Å from the nearest site, which is one of Ta. Sites with no atom of their own within 0.7 Å: Ta (1.0 Å from the guest), Ta (3.8 Å from the guest), Ta (6.7 Å from the guest). An atom of Ta (2.5 Å from the guest) lies off the sites, or shares one. An atom of Ta (5.0 Å from the guest) lies off the sites, or shares one. An atom of Ta (7.4 Å from the guest) lies off the sites, or shares one.", "guest's nearest atoms' distances, Å": {"Ta": [2.49, 2.53, 2.77, 2.77, 2.77, 2.95, 2.95, 2.95]}, "guest's Bader charge, e": -0.97, "guest's Bader volume, Å³": 21.8, "quanta of the guest's vibrations, meV": [15, 15, 32], "relaxation volume, Å³": 31.8, "strain energy of the fixed cell, eV": 0.33, "atoms around the guest (x y z from it, Å)": "Ta 1.44 1.44 -1.44; Ta -1.46 -1.46 1.46; Ta -1.12 2.27 1.12; Ta 2.27 -1.12 1.12; Ta -1.12 -1.12 -2.27; Ta 0.53 -2.85 -0.53; Ta -2.85 0.53 -0.53; Ta 0.53 0.53 2.85; Ta -1.19 2.22 -2.22; Ta 2.22 -1.19 -2.22; Ta 2.22 2.22 1.19"}}, "at a vacancy": {"lone vacancy's formation energy, eV": {"r²SCAN": 3.07, "r²SCAN+rVV10": 3.19, "PBEsol": 3.2, "RPBE": 2.88}, "solution energy, with the making of the vacancy, eV": {"from I₂ gas": {"static": {"r²SCAN": 1.94, "r²SCAN+rVV10": 1.67, "PBEsol": 1.67, "RPBE": 2.37}, "with zero-point energies": {"r²SCAN": 1.96, "r²SCAN+rVV10": 1.68, "PBEsol": 1.68, "RPBE": 2.38}}, "from HI, leaving H₂": {"static": {"r²SCAN": 2.02, "r²SCAN+rVV10": 1.74, "PBEsol": 1.76, "RPBE": 2.41}, "with zero-point energies": {"r²SCAN": 2.03, "r²SCAN+rVV10": 1.75, "PBEsol": 1.77, "RPBE": 2.42}}}, "binding energy, eV": {"static": {"r²SCAN": 7.43, "r²SCAN+rVV10": 7.62, "PBEsol": 7.82, "RPBE": 7.15}, "with zero-point energies": {"r²SCAN": 7.44, "r²SCAN+rVV10": 7.63, "PBEsol": 7.84, "RPBE": 7.16}}, "agreement": "r²SCAN, r²SCAN+rVV10, PBEsol and RPBE put the static binding energy from 7.15 to 7.82 eV, a spread of 9% of r²SCAN's value.", "log₁₀ of the vacancies per host atom that would trap half of the guests": {"100 °C": {"r²SCAN": -100.0, "r²SCAN+rVV10": -102.5, "PBEsol": -105.3, "RPBE": -96.2}, "400 °C": {"r²SCAN": -55.3, "r²SCAN+rVV10": -56.7, "PBEsol": -58.2, "RPBE": -53.2}, "800 °C": {"r²SCAN": -34.5, "r²SCAN+rVV10": -35.4, "PBEsol": -36.4, "RPBE": -33.2}}, "log₁₀ of the solubility in this form, with vacancies in equilibrium": {"under I₂": {"100 °C": {"r²SCAN": -31.1, "r²SCAN+rVV10": -27.4, "PBEsol": -27.4, "RPBE": -36.8}, "400 °C": {"r²SCAN": -19.2, "r²SCAN+rVV10": -17.2, "PBEsol": -17.2, "RPBE": -22.4}, "800 °C": {"r²SCAN": -13.6, "r²SCAN+rVV10": -12.4, "PBEsol": -12.4, "RPBE": -15.6}}, "under HI and H₂": {"100 °C": {"r²SCAN": -32.8, "r²SCAN+rVV10": -29.0, "PBEsol": -29.2, "RPBE": -38.0}, "400 °C": {"r²SCAN": -20.4, "r²SCAN+rVV10": -18.2, "PBEsol": -18.4, "RPBE": -23.3}, "800 °C": {"r²SCAN": -14.5, "r²SCAN+rVV10": -13.2, "PBEsol": -13.3, "RPBE": -16.3}}}, "in r²SCAN": {"form": "The guest is on a site of Ta, 0.0 Å from its centre.", "guest's nearest atoms' distances, Å": {"Ta": [2.95, 2.95, 2.95, 2.95, 2.95, 2.95, 2.95, 2.95, 3.34, 3.34, 3.34, 3.34, 3.34, 3.34]}, "guest's Bader charge, e": -0.89, "guest's Bader volume, Å³": 23.8, "quanta of the guest's vibrations, meV": [13, 13, 13], "relaxation volume, Å³": 4.6, "strain energy of the fixed cell, eV": 0.01, "atoms around the guest (x y z from it, Å)": "Ta 1.70 1.70 -1.70; Ta 1.70 -1.70 1.70; Ta -1.70 1.70 1.70; Ta 1.70 1.70 1.70; Ta -1.70 -1.70 -1.70; Ta 1.70 -1.70 -1.70; Ta -1.70 1.70 -1.70; Ta -1.70 -1.70 1.70; Ta 3.34 0.00 0.00; Ta 0.00 3.34 0.00; Ta 0.00 0.00 3.34; Ta 0.00 0.00 -3.34; Ta -3.34 0.00 0.00; Ta 0.00 -3.34 0.00"}}}, "notes_on_the_results": {"doubts": ["The fixed cell holds 0.33 eV of strain with the lowest interstitial, and in a larger one its energy would probably be lower by half of that or more."]}, "run_times": ["a perfect crystal, relaxed in r²SCAN in VASP, 3 runs (1 atoms): 37 to 83 s each on 32 vCPUs (AMD EPYC, Intel Xeon).", "a perfect crystal, relaxed in PBEsol in VASP, 2 runs (1 atoms): 37 to 65 s each on 32 vCPUs (AMD EPYC, Intel Xeon).", "a perfect crystal, relaxed in RPBE in VASP, 2 runs (1 atoms): 53 to 56 s each on 32 vCPUs (AMD EPYC).", "a perfect crystal, relaxed in r²SCAN+rVV10 in VASP, 2 runs (1 atoms): 51 to 73 s each on 32 vCPUs (AMD EPYC).", "a reference gas, relaxed in r²SCAN in VASP, with its vibrations, 3 runs (2 atoms): 191 to 381 s each on 16 vCPUs (AMD EPYC, Intel Xeon).", "a reference gas, relaxed in PBEsol in VASP, with its vibrations, 3 runs (2 atoms): 65 to 195 s each on 16 vCPUs (AMD EPYC).", "a reference gas, relaxed in RPBE in VASP, with its vibrations, 3 runs (2 atoms): 65 to 102 s each on 16 vCPUs (AMD EPYC).", "a reference gas, relaxed in r²SCAN+rVV10 in VASP, with its vibrations, 3 runs (2 atoms): 435 to 550 s each on 16 vCPUs (AMD EPYC, Intel Xeon).", "single points in r²SCAN and r²SCAN+rVV10 in VASP, with Bader charges by critic2, and r²SCAN's levels on the fine mesh, 7 runs (107 to 109 atoms): 4,121 to 7,262 s each on 32 vCPUs (AMD EPYC, Intel Xeon).", "a PBEsol single point in VASP, on the coarse mesh, 7 runs (107 to 109 atoms): 1,072 to 3,118 s each on 16 vCPUs (AMD EPYC).", "a RPBE single point in VASP, on the coarse mesh, 7 runs (107 to 109 atoms): 1,387 to 2,229 s each on 16 vCPUs (AMD EPYC, Intel Xeon).", "a search for forms and paths with the learned potential PET-OMat-S 1.0, which only proposes structures (109 atoms): 436 s on 8 vCPUs (AMD EPYC).", "a search for forms and paths with the learned potential PET-MAD-S 1.6, which only proposes structures (109 atoms): 5,614 s on 8 vCPUs (AMD EPYC).", "the choice of the next runs, with any further paths from the learned potential PET-OMat-S 1.0, 11 runs: 1 to 3 s each on 4 vCPUs (AMD EPYC, Intel Xeon).", "a r²SCAN single point in VASP, to screen a proposed structure, 14 runs (107 to 109 atoms): 1,204 to 6,880 s each on 16 vCPUs (AMD EPYC, Intel Xeon).", "a r²SCAN relaxation in VASP, with the guest's force constants, 2 runs (108 to 109 atoms): 3,562 to 4,632 s each on 32 vCPUs (AMD EPYC, Intel Xeon).", "a r²SCAN search for a saddle in VASP, with the guest's force constants and a descent to its ends, 8 runs (109 atoms): 2,856 to 9,214 s each on 32 vCPUs (AMD EPYC).", "a r²SCAN search for a saddle in VASP, from an elastic band, with the guest's force constants and a descent to its ends (109 atoms): 46,066 s on 32 vCPUs (AMD EPYC).", "PBEsol single points in VASP, with and without spin, 3 runs (108 to 109 atoms): 3,943 to 13,229 s each on 16 vCPUs (AMD EPYC, Intel Xeon).", "a search for single sites' forms with the learned potential PET-MAD-S 1.6, which only proposes structures (107 atoms): 177 s on 4 vCPUs (AMD EPYC).", "a search for single sites' forms with the learned potential PET-OMat-S 1.0, which only proposes structures (107 atoms): 128 s on 4 vCPUs (AMD EPYC).", "a r²SCAN relaxation in VASP (107 atoms): 2,723 s on 32 vCPUs (AMD EPYC).", "a search for the guest's forms at a vacancy with the learned potential PET-OMat-S 1.0, which only proposes structures (108 atoms): 136 s on 8 vCPUs (AMD EPYC).", "a search for the guest's forms at a vacancy with the learned potential PET-MAD-S 1.6, which only proposes structures (108 atoms): 207 s on 8 vCPUs (AMD EPYC)."]}